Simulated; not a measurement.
{"formula": "SrCuS2", "space_group": "P4/nmm", "property": "orbital make-up of the electronic states", "method": {"name": "r²SCAN, with Löwdin's projections of the states", "program": "our DFT code", "known_error": "In our tests on 61 crystals, our DFT code and VASP agreed within 0.05 eV on a centre and 1 point on a share nine times in ten, but another choice of orbitals often changes a share by 10 to 60% of itself, and typically moves a centre by 0.1 eV, or by 0.3 for an early metal's d and 0.7 for a metal's p."}, "notes": ["Our DFT code projects the states on free atoms' orbitals, made orthogonal by Löwdin's method, and our own script averages over energy, so counts and shares are approximate.", "A shell's centre is the mean energy of the middle 80% of its filled states, over all its element's atoms, and its marks are the means around their 10% and 90% points. Its count includes its share of the bonds, so a formally empty shell has one too.", "Energies are from the Fermi level, and states are counted down to −12 eV, or −17 for S 3p. A shell may have gaps between its marks, so its centre is a mean and needn't be a level. Weight in a distant band can pull a mark far out, and the centre too.", "Densities of states are of both spins, and are converged to about 5%, except beside narrow peaks and in dips. Those at the Fermi level are averaged over about 0.1 eV, so beside a steep edge they take in its tail.", "The rest of the states lies in shells that aren't named, such as most elements' outer s, or in no orbital, as between the atoms. Most metals' empty p shells aren't projected on, so their neighbours' counts and shares take in part of that weight.", "The empty d shell of Sr is projected on for the shares, and not for the counts.", "The d shell of Sr is wide enough to take in part of the neighbours' states, so its weight at the Fermi level can be too high."], "values": {"filled_shells": {"Cu 3d": {"electrons_per_atom": 9.6, "centre_eV": -2.81, "lower_mark_eV": -4.5, "upper_mark_eV": -1.1}, "S 3p": {"electrons_per_atom": 5.1, "centre_eV": -2.82, "lower_mark_eV": -5.7, "upper_mark_eV": -0.7}}, "states_at_the_fermi_level_per_eV_per_atom": 0.31, "mean_states_per_eV_per_atom_in_ranges_from_the_fermi_level": {"−1.5 to 0 eV": 0.71, "−0.3 to 0 eV": 0.37, "0 to 0.3 eV": 0.25, "0 to 1.5 eV": 0.17}, "shares_at_the_fermi_level_percent": {"S 3p": 61, "Cu 3d": 33, "Sr 4d": 2, "the rest": 4}, "states_at_the_fermi_level_per_eV_per_atom_of_its_element": {"Sr 4d": 0.029, "Cu 3d": 0.4, "S 3p": 0.38}}, "structure": {"origin_choice": 2, "cell": {"a": 4.329, "c": 9.03}, "sites": [["Sr", "2c", 0.25, 0.25, 0.3179], ["Cu", "2c", 0.25, 0.25, 0.9026], ["S", "2a", 0.75, 0.25, 0], ["S", "2c", 0.25, 0.25, 0.6452]], "relaxed_in": "r²SCAN", "starting_structure": "a guess, made by putting other elements into another crystal's structure, and relaxing or resizing it with learned potentials"}, "ground_state": {"method": "r²SCAN", "program": "our DFT code", "energy_above_hull_meV_per_atom": 77, "magnetic_order": "none"}, "notes_on_the_results": {"notes": ["Within 1.5 eV of the Fermi level the density of states, per eV and atom and averaged over about 0.1 eV, is highest (1.40) at the lower end of that range. Within 1.5 eV of the Fermi level it is lowest (0.061) at the upper end of that range."]}, "run_times": {"this_property": ["Our DFT code, r²SCAN single point with density of states, 2 runs (8 atoms, 256 k-points, 1,800-point k-mesh for the density of states): 12 to 21 s each on 16 vCPUs (Intel Xeon).", "Of these, the runs added for the analysis of the shells (methods run: r²SCAN) used 5.6 vCPU-minutes.", "Of these, the runs added for the analysis of the Fermi level (methods run: r²SCAN) used 3.2 vCPU-minutes.", "A calculation may also rest on runs that weren't added for it."]}}